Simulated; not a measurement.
{"series": "Adsorption of WF6 on α-Al₂O₃(1-102)", "what_changes": "how the surface is ended", "about": "These values are gathered from the members' own records, and the series may have further members that aren't given here. A pair of members is compared in the methods that have both. The methods disagree on it if two put it in opposite orders, each by more than any stated margin, and it's otherwise too close to tell if one is within that margin. Signs are counted likewise. A percentage is null where the mean size is within the margin. Agreement between methods doesn't show that they're right.", "quantities": [{"quantity": "adsorption energy, in eV", "methods_and_checks": ["Plane-wave PAW DFT, with one adsorbate in a periodic slab's cell. A learned potential proposed the poses, r²SCAN+rVV10 relaxed the best, and the other functionals took its lowest structure, which they relaxed again on metals and left as it was elsewhere, so another form may be lower in them. Each value is for the lowest structure found in which the adsorbate stays whole, counted from the clean slab and the free adsorbate, and is negative for binding. A member that reacted in every start, or in effect in its lowest structure, is missing. Reactions weren't searched for and no barrier was calculated, so a member with no remark on a lower product may be only metastable too. Members can also differ in their cell, as each one's coverage shows, and unlike surfaces in their slab's thickness and in how fully they're ended."], "members": [{"member": "bare α-Al₂O₃(1-102)", "note": "0.8 per nm²; W bonded to the surface's O at 1.96 Å, with 1 W–F bond much stretched, with 1 Al–O bond of the slab opened; its class is unchecked against measurements; its own record has a doubt", "r²SCAN+rVV10": -3.39, "rev-vdW-DF2": -2.82, "RPBE-D3": -2.36, "HSE06-D3": -3.25, "ωB97M-V": -3.36}, {"member": "fluorinated α-Al₂O₃(1-102), with 8.2 terminal F and 8.2 bridging F per nm²", "note": "0.8 per nm²; F bonded to the surface's Al at 1.82 Å, with 2 Al–O and 1 Al–F bonds of the slab opened; counted from a metastable form of the clean slab; its class is unchecked against measurements", "r²SCAN+rVV10": -0.99, "rev-vdW-DF2": -0.7, "RPBE-D3": -0.64, "HSE06-D3": -0.89, "ωB97M-V": -0.96}, {"member": "hydroxylated α-Al₂O₃(1-102), with 4.1 terminal OH and 4.1 bridging OH per nm²", "note": "0.8 per nm²; W bonded to the surface's O at 1.85 Å, with 1 Al–O and 1 O–H bonds of the slab opened; counted from a metastable form of the clean slab; its class is unchecked against measurements", "r²SCAN+rVV10": -2.76, "rev-vdW-DF2": -2.1, "RPBE-D3": -1.78, "HSE06-D3": -2.57, "ωB97M-V": -2.68}], "agreement": {"margin": 0.05, "all methods": {"on_each_member's_sign": {"agree": 3, "disagree": 0}, "on_each_pair's_order": {"agree": 3, "disagree": 0}}, "rev-vdW-DF2 against r²SCAN+rVV10": {"on_each_member's_sign": {"agree": 3, "disagree": 0}, "on_each_pair's_order": {"agree": 3, "disagree": 0}, "mean_difference": 0.507, "mean_absolute_difference_as_percent_of_the_mean_size": 21.3, "mean_absolute_difference_in_changes_between_members_as_percent_of_their_mean_size": 15.4}, "RPBE-D3 against r²SCAN+rVV10": {"on_each_member's_sign": {"agree": 3, "disagree": 0}, "on_each_pair's_order": {"agree": 3, "disagree": 0}, "mean_difference": 0.787, "mean_absolute_difference_as_percent_of_the_mean_size": 33.1, "mean_absolute_difference_in_changes_between_members_as_percent_of_their_mean_size": 28.3}, "HSE06-D3 against r²SCAN+rVV10": {"on_each_member's_sign": {"agree": 3, "disagree": 0}, "on_each_pair's_order": {"agree": 3, "disagree": 0}, "mean_difference": 0.143, "mean_absolute_difference_as_percent_of_the_mean_size": 6.0, "mean_absolute_difference_in_changes_between_members_as_percent_of_their_mean_size": 3.7}, "ωB97M-V against r²SCAN+rVV10": {"on_each_member's_sign": {"agree": 3, "disagree": 0}, "on_each_pair's_order": {"agree": 3, "disagree": 0}, "mean_difference": 0.0467, "mean_absolute_difference_as_percent_of_the_mean_size": 2.0, "mean_absolute_difference_in_changes_between_members_as_percent_of_their_mean_size": 2.1}}}]}